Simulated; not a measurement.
{"formula": "Mn4B3", "space_group": "Pnma", "property": "altermagnetism and spin splitting", "method": {"name": "r²SCAN", "program": "dft", "known_error": "Its classing of a given order agreed with a second analysis for all 137 antiferromagnets in our tests, so it is as sure as the calculated order and structure."}, "notes": ["The remaining notes are on the crystal's structure and ground state.", "r²SCAN can give a metal moments that are too large, or that the real one lacks, and can choose the wrong order."], "caution": "The crystal's structure or ground state is in some doubt; see the notes after the results.", "structure": {"cell": {"a": 12.371, "b": 2.983, "c": 6.77}, "sites": [["Mn", "4c", 0.0502, 0.25, 0.2484], ["Mn", "4c", 0.1272, 0.25, 0.8444], ["Mn", "4c", 0.3018, 0.25, 0.6249], ["Mn", "4c", 0.3461, 0.25, 0.0102], ["B", "4c", 0.0237, 0.25, 0.5611], ["B", "4c", 0.24, 0.25, 0.3224], ["B", "4c", 0.4624, 0.25, 0.521]], "relaxed_in": "r²SCAN", "starting_structure": "a guess, made by putting other elements into another crystal's structure, and relaxing or resizing it with learned potentials"}, "values": {"is_altermagnet": false, "largest_spin_moment_within_a_sphere_μB": 2.66, "best_other_order_less_best_altermagnet_meV_per_magnetic_atom": -34}, "ground_state": {"method": "r²SCAN", "program": "dft", "energy_above_hull_meV_per_atom": 78, "magnetic_order": "antiferromagnetic"}, "notes_on_the_results": {"notes": ["In the calculated order, spins are parallel out to 2.62 Å, and opposed in half of the Mn1–Mn4 pairs at 2.65 Å and in all of the Mn3–Mn4 pairs at 2.67 Å. An element's sites are numbered as they come in the structure. The real crystal's pattern can be another.", "It isn't an altermagnet, since a translation takes one spin's atoms to the other's, which makes the two spins' bands the same at every k-point. Of the orders that were searched, the best altermagnet lies 34 meV per magnetic atom higher. That compares the best order of each sort on the structure and k-points of the search's rougher runs, and so leaves out what each gains by relaxing.", "The remaining notes are on the crystal's structure and ground state.", "Learned potentials relaxed some other structures of this formula and put them higher, and DFT didn't calculate them, so one may still be lower.", "In its magnetic order, a distortion shifts atoms by up to 0.03 Å, which is averaged out in the structure that is given."]}}